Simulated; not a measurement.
{"material": "P6/mmm TaB₂(0001) on Pbcn BiVO₄(010)", "family": "metals on semiconductors and insulators", "design": {"substrate": "BiVO4 Pbcn", "film": "TaB2", "fit": 1}, "method": "One abrupt interface between two stoichiometric slabs in vacuum, at 0 K, with the film strained to the substrate. Indices are on the axes of each space group's standard setting. Each crystal was relaxed beforehand in r²SCAN+rVV10 in VASP. The learned potential PET-MAD ranked its faces and endings, and with D3 chose the arrangement, and but for magnetic metals and some other magnets set the film's thinning and inner displacements and each slab's far face, which DFT holds as they are. r²SCAN+rVV10 in our DFT code (PAW, 480 eV, dipole correction) relaxed up to 6 Å on each side of the interface, and the same atoms of each slab alone, for up to three pairs of endings. The values are those of the pair with the highest work of separation less the cost of its two cuts, which is the potential's less what the bare slabs gain in DFT. Band edges are those of the unstrained bulk crystals in HSE06, plus any spin–orbit shift, lined up by the atoms' potentials in each slab's middle, and followed to the interface along any field there. The spin–orbit shifts of BiVO₄ are HSE06's own, on that build. They're how far the whole zone's edges move, against the mean potential, when the coupling is turned on.", "check_against_measurements": {"summary": "The barriers were compared with published measurements on 249 pairs, whatever face was measured and with a pair's two barriers related by its measured gap, and were 0.45 eV off for electrons and 0.53 for holes (root mean square), with the largest misses on wide gaps. Their differences between two substrates under one metal beat predicting none, though for electrons only narrowly without the gaps of over 5 eV, but those between two metals on one substrate didn't: they were 0.44 eV off against 0.38, though 70% of those measured at 0.2 eV or more had the right sign. The works were compared with those of 62 pairs, mostly from liquid drops on ceramics or glass and then raised by 28% (the median by which the solid metals' calculated surface energies exceed their liquids' measured surface tensions), and were 0.76 J/m² too high on average, most of all on nitrides, SiC and diamond, and their differences were worse than predicting none (1.04 against 0.54 J/m²). The dipole is unchecked. Where two metals' barriers were calculated to differ by 0.65 eV or more, the measured difference was typically a third of that, so a ranking of metals is the calculation's, and may not hold in real contacts. The 25 electron barriers that were calculated at 0.6 eV or less, with 1.5 eV or more for holes, were 0.5 eV too low on average. About a fifth of the library was added after this comparison: most of its magnets, ordered alloys and semimetals, every crystal of over 24 atoms, and those with Pr, Nd or a noble gas. Eleven electron barriers with those metals, seven of them Cr's, were then 0.77 eV off, or 0.43 without Cr on BN, which was 2.2 eV too low. Three more were stopped unfinished.", "properties": {"electron barrier": {"bar": "missed, with an error in a change of substrate of 0.63 eV, against a bar of 0.40 and 1.31 for predicting no change", "least_change_taken_as_resolved": "0.65 eV"}, "hole barrier": {"bar": "missed, with an error in a change of substrate of 0.80 eV, against a bar of 0.40 and 1.71 for predicting no change", "least_change_taken_as_resolved": "0.8 eV"}}, "failed": {"a barrier's change between two metals on one substrate": "an error of 0.44 eV, against a bar of 0.40 and 0.38 for predicting no change", "work of separation": "an error in a change of 1.04 J/m², against a bar of 0.45 and 0.54 for predicting no change"}}, "known_limit": "Against measurements of liquid metals on crystals with a gap, this method's works of separation did worse than predicting no change. They are those of ideal, clean faces, and can be many times the measured ones, above all on diamond, SiC and nitrides.", "warnings": ["Nothing tests how far the two crystals would react in time, or whether this interface could be grown. Other faces, endings or oxygen contents can give very different values."], "caution": "Some of these results are doubtful; see the notes after them.", "substrate": {"formula": "BiVO4", "space_group": "Pbcn", "lattice_lengths_A": [5.014, 11.925, 5.257], "face": "(010)", "cells_in_the_ending": 1, "outer_planes_before_relaxing": "O₂, BiV at 1.0 Å, O₂ at 1.9 Å, O₂ at 2.7 Å", "on_the_relaxed_bare_face": "each element's outermost atom lies at a depth of 0.0 Å for O, 1.0 Å for V and 1.0 Å for Bi", "hse06_gap_eV": 3.38, "r2scan_rvv10_gap_without_spin_orbit_coupling_eV": 2.7, "spin_orbit_coupling_included": true, "bare_ionisation_energy_eV": 8.1, "bare_electron_affinity_eV": 4.71}, "film": {"formula": "TaB2", "space_group": "P6/mmm", "lattice_lengths_A": [3.082, 3.082, 3.31], "face": "(0001)", "cells_in_the_ending": 1, "outer_planes_before_relaxing": "Ta, B₂ at 1.7 Å", "on_the_relaxed_bare_face": "each element's outermost atom lies at a depth of 0.0 Å for Ta and 1.5 Å for B", "note": "The lattice lengths are the unstrained crystal's, and the bare levels the strained film's.", "bare_work_function_eV": 4.93}, "fit": "10 cells of TaB₂(0001) on 3 of BiVO₄(010), with [1-100] along [001], in 79.1 Å² and 264 atoms; the film is strained by −1.5% and −2.4% in the plane and +1.9% along its normal", "values": {"electron_barrier_eV": 0.21, "hole_barrier_eV": 3.18, "work_of_separation_J_per_m2": 2.71, "shortest_distance_across_A": 2.0, "interface_dipole_eV": 0.01}, "standard_errors": {"electron_barrier_eV": 0.2, "hole_barrier_eV": 0.2, "interface_dipole_eV": 0.2}, "definitions": {"electron_barrier_eV": "The substrate's conduction edge less the Fermi level.", "hole_barrier_eV": "The Fermi level less the substrate's valence edge.", "work_of_separation_J_per_m2": "The energy to part the interface into two relaxed slabs, with the film still strained.", "shortest_distance_across_A": "The shortest distance between an atom of the substrate and one of the film.", "interface_dipole_eV": "How far joining raises the film's levels against the substrate's, from where a common vacuum level puts them.", "standard_errors": "Rough allowances for tied endings, a field in a slab, charge in r²SCAN's bands or a semimetal's gap on the k-mesh. They aren't statistical, and leave out the method's own error."}, "search": ["the learned potential PET-MAD, with D3's dispersion, relaxed 32 placings of 2 pairs of endings, and has a work of separation of 2.90 J/m² for this one", "BiVO₄ ends, before relaxing and in one cell of its face, in O₂, BiV at 1.0 Å, O₂ at 1.9 Å, O₂ at 2.7 Å", "TaB₂ ends, before relaxing and in one cell of its face, in Ta, B₂ at 1.7 Å"], "other_endings": [], "bonding": "shortest distance across 2.00 Å (Ta–O, the film's atom first); contacts within 1.17 times their covalent radii and 0.7 Å of both atoms' shortest: Ta–O 19.0 per nm² at 2.00–2.47 Å, Ta–Bi 1.3 per nm² at 2.83 Å", "structure": {"cell_A": [[0.0, 5.257, 0.0], [-15.041, 0.0, 0.0], [0.0, 0.0, 50.4]], "symbols": "O O Bi V O O O O V Bi O O O O Bi V O O O O V Bi O O O O Bi V O O O O V Bi O O O O Bi V O O O O V Bi O O O O Bi V O O O O V Bi O O O O Bi V O O O O V Bi O O O O Bi V O O O O V Bi O O O O Bi V O O O O V Bi O O O O Bi V O O O O V Bi O O O O Bi V O O O O V Bi O O O O Bi V O O O O V Bi O O O O Bi V O O O O V Bi O O B B Ta B B Ta B B Ta B B Ta B B Ta B B Ta B B Ta B B Ta B B Ta B B Ta B B Ta B B Ta B B Ta B B Ta B B Ta B B Ta B B Ta B B Ta B B Ta B B Ta B B Ta B B Ta B B Ta B B Ta B B Ta B B Ta B B Ta B B Ta B B Ta B B Ta B B Ta B B Ta B B Ta B B Ta B B Ta B B Ta B B Ta B B Ta B B Ta B B Ta", "substrate_atoms": 144, "positions_from_the_learned_potential_A": [[-6.76, 0.2, 7.07], [-8.29, 2.43, 7.07], [-10.03, 3.94, 8.04], [-7.52, 1.31, 8.02], [-6.24, 2.21, 8.93], [-8.8, 0.42, 8.94], [-8.83, 3.08, 9.79], [-6.21, 4.8, 9.78], [-7.52, 3.94, 10.62], [-10.03, 1.32, 10.73], [-8.24, 5.05, 11.66], [-6.81, 2.84, 11.66], [-9.29, 2.41, 13.01], [-5.75, 0.21, 13.01], [-7.52, 3.94, 13.91], [-10.03, 1.31, 14.06], [-8.75, 0.44, 14.92], [-6.29, 2.19, 14.92], [-6.29, 4.82, 15.72], [-8.75, 3.07, 15.72], [-10.03, 3.94, 16.58], [-7.52, 1.31, 16.73], [-5.75, 2.84, 17.63], [-9.29, 5.04, 17.63], [-6.78, 0.21, 18.97], [-8.26, 2.41, 18.97], [-10.03, 3.94, 19.87], [-7.52, 1.31, 20.02], [-6.24, 2.19, 20.88], [-8.8, 0.44, 20.88], [-8.8, 3.07, 21.69], [-6.24, 4.82, 21.69], [-7.52, 3.94, 22.54], [-10.03, 1.31, 22.7], [-8.26, 5.04, 23.59], [-6.78, 2.84, 23.59], [-9.24, 2.32, 24.99], [-5.61, 5.19, 25.16], [-7.6, 3.85, 25.69], [-10.17, 1.34, 26.01], [-9.22, 0.56, 27.36], [-6.64, 2.04, 26.39], [-6.59, 4.54, 27.98], [-9.14, 3.15, 27.68], [-9.87, 4.51, 28.35], [-7.48, 2.07, 29.18], [-5.87, 1.13, 30.47], [-9.44, 4.64, 30.14], [-1.75, 0.2, 7.07], [-3.27, 2.43, 7.07], [-5.01, 3.94, 8.04], [-2.51, 1.31, 8.02], [-1.23, 2.21, 8.93], [-3.78, 0.42, 8.94], [-3.81, 3.08, 9.79], [-1.2, 4.8, 9.78], [-2.51, 3.94, 10.62], [-5.01, 1.32, 10.73], [-3.22, 5.05, 11.66], [-1.79, 2.84, 11.66], [-4.28, 2.41, 13.01], [-0.74, 0.21, 13.01], [-2.51, 3.94, 13.91], [-5.01, 1.31, 14.06], [-3.74, 0.44, 14.92], [-1.28, 2.19, 14.92], [-1.28, 4.82, 15.72], [-3.74, 3.07, 15.72], [-5.01, 3.94, 16.58], [-2.51, 1.31, 16.73], [-0.74, 2.84, 17.63], [-4.28, 5.04, 17.63], [-1.77, 0.21, 18.97], [-3.24, 2.41, 18.97], [-5.01, 3.94, 19.87], [-2.51, 1.31, 20.02], [-1.23, 2.19, 20.88], [-3.79, 0.44, 20.88], [-3.79, 3.07, 21.69], [-1.23, 4.82, 21.69], [-2.51, 3.94, 22.54], [-5.01, 1.31, 22.7], [-3.24, 5.04, 23.59], [-1.77, 2.84, 23.59], [-4.22, 2.21, 24.99], [-0.53, 5.1, 25.29], [-2.73, 3.78, 25.74], [-5.16, 1.27, 26.08], [-4.28, 0.4, 27.46], [-1.72, 1.99, 26.33], [-1.66, 4.17, 27.98], [-4.34, 3.03, 27.54], [-5.01, 4.29, 28.44], [-2.77, 1.32, 29.1], [-1.25, 2.21, 30.5], [-4.55, 3.88, 30.29], [-11.78, 0.2, 7.07], [-13.3, 2.43, 7.07], [-15.04, 3.94, 8.04], [-12.54, 1.31, 8.02], [-11.25, 2.21, 8.93], [-13.81, 0.42, 8.94], [-13.84, 3.08, 9.79], [-11.23, 4.8, 9.78], [-12.54, 3.94, 10.62], [-0.0, 1.32, 10.73], [-13.25, 5.05, 11.66], [-11.82, 2.84, 11.66], [-14.3, 2.41, 13.01], [-10.76, 0.21, 13.01], [-12.53, 3.94, 13.91], [0.0, 1.31, 14.06], [-13.76, 0.44, 14.92], [-11.31, 2.19, 14.92], [-11.31, 4.82, 15.72], [-13.76, 3.07, 15.72], [0.0, 3.94, 16.58], [-12.53, 1.31, 16.73], [-10.76, 2.84, 17.63], [-14.3, 5.04, 17.63], [-11.8, 0.21, 18.97], [-13.27, 2.41, 18.97], [0.0, 3.94, 19.87], [-12.53, 1.31, 20.02], [-11.26, 2.19, 20.88], [-13.81, 0.44, 20.88], [-13.81, 3.07, 21.69], [-11.26, 4.82, 21.69], [-12.53, 3.94, 22.54], [0.0, 1.31, 22.7], [-13.27, 5.04, 23.59], [-11.8, 2.84, 23.59], [-14.21, 2.22, 25.14], [-10.67, 0.06, 25.07], [-12.71, 3.79, 25.78], [-0.21, 1.26, 26.11], [-14.64, 0.75, 27.74], [-11.61, 2.11, 26.49], [-11.47, 4.5, 27.96], [-14.13, 3.38, 27.76], [-0.12, 4.48, 28.5], [-12.65, 1.75, 29.32], [-10.51, 2.14, 30.49], [-14.98, 4.69, 30.37], [-2.9, 4.74, 43.33], [-4.41, 3.87, 43.33], [-2.9, 2.99, 41.68], [-2.9, 4.75, 40.0], [-4.41, 3.87, 40.0], [-2.9, 2.99, 38.32], [-2.9, 4.75, 36.63], [-4.41, 3.87, 36.63], [-2.91, 3.0, 34.94], [-2.89, 4.75, 33.27], [-4.41, 3.88, 33.28], [-2.91, 2.99, 31.67], [-5.91, 4.74, 43.33], [-7.41, 3.87, 43.33], [-5.91, 2.99, 41.68], [-5.91, 4.75, 40.0], [-7.42, 3.87, 40.0], [-5.91, 2.99, 38.32], [-5.91, 4.75, 36.63], [-7.42, 3.87, 36.63], [-5.91, 2.99, 34.93], [-5.91, 4.75, 33.27], [-7.41, 3.87, 33.27], [-5.92, 2.98, 31.65], [-4.41, 2.12, 43.33], [-5.91, 1.24, 43.33], [-4.41, 0.36, 41.68], [-4.41, 2.12, 40.0], [-5.91, 1.24, 40.0], [-4.41, 0.37, 38.32], [-4.41, 2.12, 36.63], [-5.91, 1.24, 36.63], [-4.41, 0.36, 34.94], [-4.4, 2.13, 33.26], [-5.91, 1.25, 33.29], [-4.36, 0.33, 31.61], [-8.92, 4.74, 43.33], [-10.42, 3.87, 43.33], [-8.92, 2.99, 41.68], [-8.92, 4.75, 40.0], [-10.43, 3.87, 40.0], [-8.92, 2.99, 38.32], [-8.92, 4.75, 36.63], [-10.42, 3.87, 36.63], [-8.91, 3.0, 34.95], [-8.93, 4.74, 33.28], [-10.42, 3.87, 33.32], [-8.95, 3.02, 31.62], [-7.41, 2.12, 43.33], [-8.92, 1.24, 43.33], [-7.42, 0.36, 41.68], [-7.42, 2.12, 40.0], [-8.92, 1.24, 40.0], [-7.42, 0.37, 38.32], [-7.42, 2.12, 36.63], [-8.92, 1.24, 36.63], [-7.41, 0.36, 34.93], [-7.44, 2.13, 33.27], [-8.92, 1.24, 33.28], [-7.4, 0.39, 31.72], [-11.93, 4.74, 43.33], [-13.43, 3.87, 43.33], [-11.93, 2.99, 41.68], [-11.93, 4.75, 40.0], [-13.43, 3.87, 40.0], [-11.93, 2.99, 38.32], [-11.93, 4.75, 36.63], [-13.43, 3.87, 36.63], [-11.92, 2.99, 34.96], [-11.92, 4.75, 33.33], [-13.43, 3.88, 33.36], [-11.93, 2.99, 31.82], [-10.42, 2.12, 43.33], [-11.93, 1.24, 43.33], [-10.42, 0.36, 41.68], [-10.42, 2.12, 40.0], [-11.93, 1.24, 40.0], [-10.42, 0.37, 38.32], [-10.42, 2.12, 36.63], [-11.93, 1.24, 36.63], [-10.42, 0.37, 34.95], [-10.41, 2.12, 33.34], [-11.93, 1.25, 33.33], [-10.47, 0.4, 31.69], [-14.93, 4.74, 43.33], [-1.4, 3.87, 43.33], [-14.94, 2.99, 41.68], [-14.94, 4.75, 40.0], [-1.4, 3.87, 40.0], [-14.94, 2.99, 38.32], [-14.94, 4.75, 36.63], [-1.4, 3.87, 36.63], [-14.94, 2.99, 34.95], [-14.95, 4.74, 33.33], [-1.41, 3.86, 33.29], [-14.89, 3.01, 31.72], [-13.43, 2.12, 43.33], [-14.93, 1.24, 43.33], [-13.43, 0.36, 41.68], [-13.43, 2.12, 40.0], [-14.94, 1.24, 40.0], [-13.43, 0.37, 38.32], [-13.43, 2.12, 36.63], [-14.94, 1.24, 36.63], [-13.44, 0.37, 34.96], [-13.44, 2.11, 33.31], [-14.94, 1.23, 33.32], [-13.44, 0.3, 31.74], [-1.4, 2.12, 43.33], [-2.9, 1.24, 43.33], [-1.4, 0.36, 41.68], [-1.4, 2.12, 40.0], [-2.9, 1.24, 40.0], [-1.4, 0.37, 38.32], [-1.4, 2.12, 36.63], [-2.9, 1.24, 36.63], [-1.41, 0.37, 34.95], [-1.4, 2.11, 33.31], [-2.91, 1.24, 33.27], [-1.38, 0.39, 31.69]], "relaxed_positions_A": [[-6.76, 0.2, 7.07], [-8.29, 2.43, 7.07], [-10.03, 3.94, 8.04], [-7.52, 1.31, 8.02], [-6.24, 2.21, 8.93], [-8.8, 0.42, 8.94], [-8.83, 3.08, 9.79], [-6.21, 4.8, 9.78], [-7.52, 3.94, 10.62], [-10.03, 1.32, 10.73], [-8.24, 5.05, 11.66], [-6.81, 2.84, 11.66], [-9.29, 2.41, 13.01], [-5.75, 0.21, 13.01], [-7.52, 3.94, 13.91], [-10.03, 1.31, 14.06], [-8.75, 0.44, 14.92], [-6.29, 2.19, 14.92], [-6.29, 4.82, 15.72], [-8.75, 3.07, 15.72], [-10.03, 3.94, 16.58], [-7.52, 1.31, 16.73], [-5.75, 2.84, 17.63], [-9.29, 5.04, 17.63], [-6.78, 0.21, 18.97], [-8.26, 2.41, 18.97], [-10.03, 3.94, 19.87], [-7.52, 1.31, 20.02], [-6.24, 2.19, 20.88], [-8.8, 0.44, 20.88], [-8.8, 3.07, 21.69], [-6.24, 4.82, 21.69], [-7.52, 3.94, 22.54], [-10.03, 1.31, 22.7], [-8.26, 5.04, 23.59], [-6.78, 2.84, 23.59], [-9.29, 2.37, 24.94], [-5.58, 5.26, 25.18], [-7.73, 3.79, 25.86], [-10.25, 1.35, 25.94], [-9.25, 0.5, 27.19], [-6.67, 2.03, 26.5], [-6.61, 4.44, 27.97], [-9.21, 3.12, 27.55], [-10.07, 4.49, 28.14], [-7.6, 1.73, 29.39], [-5.55, 1.22, 30.52], [-9.87, 4.82, 29.8], [-1.75, 0.2, 7.07], [-3.27, 2.43, 7.07], [-5.01, 3.94, 8.04], [-2.51, 1.31, 8.02], [-1.23, 2.21, 8.93], [-3.78, 0.42, 8.94], [-3.81, 3.08, 9.79], [-1.2, 4.8, 9.78], [-2.51, 3.94, 10.62], [-5.01, 1.32, 10.73], [-3.22, 5.05, 11.66], [-1.79, 2.84, 11.66], [-4.28, 2.41, 13.01], [-0.74, 0.21, 13.01], [-2.51, 3.94, 13.91], [-5.01, 1.31, 14.06], [-3.74, 0.44, 14.92], [-1.28, 2.19, 14.92], [-1.28, 4.82, 15.72], [-3.74, 3.07, 15.72], [-5.01, 3.94, 16.58], [-2.51, 1.31, 16.73], [-0.74, 2.84, 17.63], [-4.28, 5.04, 17.63], [-1.77, 0.21, 18.97], [-3.24, 2.41, 18.97], [-5.01, 3.94, 19.87], [-2.51, 1.31, 20.02], [-1.23, 2.19, 20.88], [-3.79, 0.44, 20.88], [-3.79, 3.07, 21.69], [-1.23, 4.82, 21.69], [-2.51, 3.94, 22.54], [-5.01, 1.31, 22.7], [-3.24, 5.04, 23.59], [-1.77, 2.84, 23.59], [-4.25, 2.28, 24.96], [-0.6, 5.14, 25.19], [-2.74, 3.76, 25.78], [-5.17, 1.33, 26.09], [-4.31, 0.59, 27.52], [-1.74, 1.98, 26.4], [-1.62, 4.21, 28.12], [-4.26, 3.15, 27.47], [-5.0, 4.4, 28.37], [-2.67, 1.5, 29.19], [-0.91, 2.04, 30.59], [-4.82, 4.0, 30.11], [-11.78, 0.2, 7.07], [-13.3, 2.43, 7.07], [-15.04, 3.94, 8.04], [-12.54, 1.31, 8.02], [-11.25, 2.21, 8.93], [-13.81, 0.42, 8.94], [-13.84, 3.08, 9.79], [-11.23, 4.8, 9.78], [-12.54, 3.94, 10.62], [-0.0, 1.32, 10.73], [-13.25, 5.05, 11.66], [-11.82, 2.84, 11.66], [-14.3, 2.41, 13.01], [-10.76, 0.21, 13.01], [-12.53, 3.94, 13.91], [0.0, 1.31, 14.06], [-13.76, 0.44, 14.92], [-11.31, 2.19, 14.92], [-11.31, 4.82, 15.72], [-13.76, 3.07, 15.72], [0.0, 3.94, 16.58], [-12.53, 1.31, 16.73], [-10.76, 2.84, 17.63], [-14.3, 5.04, 17.63], [-11.8, 0.21, 18.97], [-13.27, 2.41, 18.97], [0.0, 3.94, 19.87], [-12.53, 1.31, 20.02], [-11.26, 2.19, 20.88], [-13.81, 0.44, 20.88], [-13.81, 3.07, 21.69], [-11.26, 4.82, 21.69], [-12.53, 3.94, 22.54], [0.0, 1.31, 22.7], [-13.27, 5.04, 23.59], [-11.8, 2.84, 23.59], [-14.29, 2.18, 25.01], [-10.72, 0.14, 24.91], [-12.81, 3.77, 25.81], [-0.23, 1.25, 26.08], [-14.56, 0.62, 27.61], [-11.7, 2.07, 26.47], [-11.68, 4.56, 27.7], [-14.24, 3.25, 27.51], [-0.02, 4.4, 28.45], [-12.65, 1.85, 29.5], [-9.86, 2.14, 30.58], [-14.75, 4.58, 30.33], [-2.44, 4.67, 43.45], [-3.94, 3.79, 43.45], [-2.44, 2.92, 41.79], [-2.44, 4.67, 40.11], [-3.95, 3.8, 40.11], [-2.44, 2.92, 38.43], [-2.44, 4.67, 36.75], [-3.94, 3.8, 36.75], [-2.44, 2.92, 35.07], [-2.45, 4.66, 33.36], [-3.96, 3.81, 33.34], [-2.41, 2.87, 31.86], [-5.45, 4.67, 43.45], [-6.95, 3.79, 43.45], [-5.45, 2.92, 41.79], [-5.45, 4.67, 40.11], [-6.95, 3.8, 40.11], [-5.45, 2.92, 38.43], [-5.45, 4.67, 36.75], [-6.95, 3.8, 36.75], [-5.43, 2.92, 35.07], [-5.42, 4.69, 33.39], [-6.92, 3.82, 33.42], [-5.48, 2.94, 31.74], [-3.94, 2.04, 43.45], [-5.45, 1.16, 43.45], [-3.94, 0.29, 41.79], [-3.94, 2.04, 40.11], [-5.45, 1.17, 40.11], [-3.94, 0.29, 38.43], [-3.94, 2.04, 36.75], [-5.45, 1.17, 36.75], [-3.94, 0.29, 35.1], [-3.95, 2.04, 33.34], [-5.43, 1.17, 33.4], [-3.98, 0.23, 31.58], [-8.45, 4.67, 43.45], [-9.96, 3.79, 43.45], [-8.46, 2.92, 41.79], [-8.46, 4.67, 40.11], [-9.96, 3.8, 40.11], [-8.46, 2.92, 38.43], [-8.46, 4.67, 36.75], [-9.96, 3.8, 36.75], [-8.45, 2.93, 35.08], [-8.48, 4.68, 33.41], [-9.96, 3.81, 33.41], [-8.48, 2.96, 31.86], [-6.95, 2.04, 43.45], [-8.46, 1.16, 43.45], [-6.95, 0.29, 41.79], [-6.95, 2.04, 40.11], [-8.46, 1.17, 40.11], [-6.95, 0.29, 38.43], [-6.95, 2.04, 36.75], [-8.46, 1.17, 36.75], [-6.95, 0.3, 35.07], [-6.95, 2.06, 33.4], [-8.46, 1.18, 33.38], [-6.94, 0.31, 31.89], [-11.46, 4.67, 43.45], [-12.97, 3.79, 43.45], [-11.47, 2.92, 41.79], [-11.46, 4.67, 40.11], [-12.97, 3.8, 40.11], [-11.47, 2.92, 38.43], [-11.47, 4.67, 36.75], [-12.97, 3.8, 36.75], [-11.47, 2.92, 35.08], [-11.46, 4.68, 33.37], [-12.96, 3.79, 33.4], [-11.4, 2.92, 31.82], [-9.96, 2.04, 43.45], [-11.46, 1.16, 43.45], [-9.96, 0.29, 41.79], [-9.96, 2.04, 40.11], [-11.47, 1.17, 40.11], [-9.96, 0.29, 38.43], [-9.96, 2.04, 36.75], [-11.47, 1.17, 36.75], [-9.97, 0.3, 35.08], [-9.96, 2.04, 33.44], [-11.46, 1.17, 33.36], [-9.95, 0.3, 31.67], [-14.47, 4.67, 43.45], [-0.93, 3.79, 43.45], [-14.47, 2.92, 41.79], [-14.47, 4.67, 40.11], [-0.94, 3.8, 40.11], [-14.47, 2.92, 38.43], [-14.47, 4.67, 36.75], [-0.94, 3.8, 36.75], [-14.47, 2.91, 35.06], [-14.48, 4.65, 33.38], [-0.94, 3.77, 33.4], [-14.46, 2.92, 31.73], [-12.97, 2.04, 43.45], [-14.47, 1.16, 43.45], [-12.97, 0.29, 41.79], [-12.97, 2.04, 40.11], [-14.47, 1.17, 40.11], [-12.97, 0.29, 38.43], [-12.97, 2.04, 36.75], [-14.47, 1.17, 36.75], [-12.97, 0.29, 35.06], [-12.97, 2.04, 33.35], [-14.48, 1.14, 33.37], [-12.99, 0.24, 31.81], [-0.93, 2.04, 43.45], [-2.44, 1.16, 43.45], [-0.94, 0.29, 41.79], [-0.94, 2.04, 40.11], [-2.44, 1.17, 40.11], [-0.94, 0.29, 38.43], [-0.94, 2.04, 36.75], [-2.44, 1.17, 36.75], [-0.94, 0.28, 35.05], [-0.94, 2.01, 33.4], [-2.47, 1.14, 33.37], [-0.96, 0.27, 31.77]], "largest_force_eV_per_A": 0.055}, "notes_on_the_results": {"warnings": ["The Fermi level has reached r²SCAN's own conduction band, whose carriers hold it back, so the barriers are less sure. The edges are read just behind the relaxed atoms.", "The joined cell has rearranged, moving an atom of O in BiVO₄ by 1.9 Å, and another search could end elsewhere.", "The crystals have begun to react or mix, and the values include that. These atoms have lost at least half of their shortest bonds to their own crystal, and are bonded to the other: 3 O of BiVO₄ (from V to Ta) and 1 Bi of BiVO₄ (from O to Ta).", "The comparison with measurements had no search of the whole zone, and took every spin–orbit shift from r²SCAN, so it doesn't test how the edges of BiVO₄ are found here."]}, "run_times": ["structure search with the learned potential PET-MAD and D3 (264 atoms): 617 s on 16 vCPUs (AMD EPYC).", "r²SCAN+rVV10 potentials and edges of a bulk crystal in our DFT code (24 atoms): 9 s on 16 vCPUs (AMD EPYC).", "HSE06 band edges of a bulk crystal in our DFT code (24 atoms): 12 s on 60 vCPUs (AMD EPYC).", "r²SCAN+rVV10 relaxation of a slab in our DFT code, 4 runs (120 to 264 atoms): 164 to 3,903 s each on 16 vCPUs (Intel Xeon).", "r²SCAN+rVV10 single point of a slab in our DFT code (264 atoms): 417 s on 60 vCPUs (Intel Xeon).", "r²SCAN+rVV10 single point of a slab in our DFT code, 2 runs (120 to 144 atoms): 76 to 202 s each on 16 vCPUs (Intel Xeon).", "HSE06 band edges of BiVO₄, at listed points and over the zone, in our DFT code (24 atoms): 27 s on 16 vCPUs (AMD EPYC).", "HSE06 band edges of BiVO₄ over the zone, without and with spin–orbit coupling, each started from r²SCAN, in our DFT code (24 atoms): 334 s on 16 vCPUs (Intel Xeon)."]}